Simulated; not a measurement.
{"formula": "Rb3AuPo", "space_group": "P6_3/m", "property": "Bader charges", "method": {"name": "r²SCAN+rVV10, with Bader's analysis of the density", "program": "our DFT code", "known_error": "In our tests on over 100 crystals, our DFT code's and VASP's mean charges of an element differed by 0.01 e in the median, and by about 0.3 e at most, in perchlorates, where our DFT code's match a calculation with all the electrons."}, "notes": ["A Bader charge is not an oxidation state: in a salt it's usually smaller, and in an alloy it also counts how the atoms share the space.", "Our own script averages the atoms' charges, and gives any maximum of the density on a bond between two like atoms of a non-metal or metalloid to those atoms.", "Electrons between the atoms, as in an electride, count as an atom's unless the density has a maximum there.", "The values leave out spin–orbit coupling.", "The remaining notes are on the crystal's structure and ground state.", "Nearly all the compounds of Po from which the hull is built are copies of like elements' compounds, so a missing competing phase is likelier than usual."], "values": {"mean_charges_e": {"Rb": 0.73, "Au": -0.7, "Po": -1.48}, "mean_basin_volumes_Å3": {"Rb": 33.7, "Au": 41.3, "Po": 73.0}}, "structure": {"cell": {"a": 9.648, "c": 5.344}, "sites": [["Rb", "6h", 0.3764, 0.0814, 0.25], ["Au", "2a", 0, 0, 0.25], ["Po", "2c", "1/3", "2/3", 0.25]], "relaxed_in": "r²SCAN+rVV10", "starting_structure": "a guess, made by putting other elements into another crystal's structure, with its cell estimated from like compounds, by learned potentials and a fit to DFT's volumes"}, "ground_state": {"method": "r²SCAN+rVV10", "program": "our DFT code", "energy_above_hull_meV_per_atom": 16, "magnetic_order": "none"}, "notes_on_the_results": {"notes": ["The remaining notes are on the crystal's structure and ground state.", "The crystal's relaxation began in space group P2_1/m with 10 atoms in the primitive cell, and ended within 0.03 Å of the higher symmetry of space group P6_3/m."]}, "run_times": {"this_property": ["Our DFT code, r²SCAN+rVV10 single point with Bader charges (10 atoms, 210 k-points): 17 s on 16 vCPUs (AMD EPYC)."]}}